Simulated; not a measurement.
{"material": "Fd-3m ZrW₂(100) on Fm-3m MgSe(100)", "family": "metals on semiconductors and insulators", "design": {"substrate": "MgSe", "film": "ZrW2", "fit": 1}, "method": "One abrupt interface between two stoichiometric slabs in vacuum, at 0 K, with the film strained to the substrate. Each crystal was relaxed beforehand in r²SCAN+rVV10 in VASP. The learned potential PET-MAD ranked its faces and endings, and with D3 chose the arrangement, and but for a ferromagnet set the film's thinning and inner displacements and each slab's far face, which DFT holds as they are. r²SCAN+rVV10 in our DFT code (PAW, 480 eV, dipole correction) relaxed up to 6 Å on each side of the interface, and the same atoms of each slab alone, for up to three pairs of endings. The values are those of the pair with the highest work of separation less what its two cuts cost in the potential. Band edges are those of the unstrained bulk crystals in HSE06, plus any spin–orbit shift from r²SCAN in VASP, lined up by the atoms' potentials in each slab's middle, and followed to the interface along any field there.", "check_against_measurements": {"summary": "The barriers were compared with published measurements on 249 pairs, whatever face was measured and with a pair's two barriers related by its measured gap, and were 0.45 eV off for electrons and 0.53 for holes (root mean square), with the largest misses on wide gaps. Their differences between two substrates under one metal beat predicting none, though for electrons only narrowly without the gaps of over 5 eV, but those between two metals on one substrate didn't: they were 0.44 eV off against 0.38, though 70% of those measured at 0.2 eV or more had the right sign. The works were compared with those of 62 pairs, mostly from liquid drops on ceramics or glass and then raised by 28% (the median by which the solid metals' calculated surface energies exceed their liquids' measured surface tensions), and were 0.76 J/m² too high on average, most of all on nitrides, SiC and diamond, and their differences were worse than predicting none (1.04 against 0.54 J/m²). The dipole is unchecked. Where two metals' barriers were calculated to differ by 0.65 eV or more, the measured difference was typically a third of that, so a ranking of metals is the calculation's, and may not hold in real contacts. The 25 electron barriers that were calculated at 0.6 eV or less, with 1.5 eV or more for holes, were 0.5 eV too low on average. About a fifth of the library was added after this comparison: most of its magnets, ordered alloys and semimetals, every crystal of over 24 atoms, and those with Pr, Nd or a noble gas. Eleven electron barriers with those metals, seven of them Cr's, were then 0.77 eV off, or 0.43 without Cr on BN, which was 2.2 eV too low. Three more were stopped unfinished.", "properties": {"electron barrier": {"bar": "missed, with an error in a change of substrate of 0.63 eV, against a bar of 0.40 and 1.31 for predicting no change", "least_change_taken_as_resolved": "0.65 eV"}, "hole barrier": {"bar": "missed, with an error in a change of substrate of 0.80 eV, against a bar of 0.40 and 1.71 for predicting no change", "least_change_taken_as_resolved": "0.8 eV"}}, "failed": {"a barrier's change between two metals on one substrate": "an error of 0.44 eV, against a bar of 0.40 and 0.38 for predicting no change", "work of separation": "an error in a change of 1.04 J/m², against a bar of 0.45 and 0.54 for predicting no change"}}, "known_limit": "Against measurements of liquid metals on crystals with a gap, this method's works of separation did worse than predicting no change. They are those of ideal, clean faces, and can be many times the measured ones, above all on diamond, SiC and nitrides. Where a line on other endings gives only their values, their warnings weren't printed. Such an ending may have a field, charge in its bands, next to no gap or rearranged atoms, as about half of those in a test of junctions did. Our DFT code often warns that a k-mesh, which is shifted off Γ, lacks the crystal's symmetry. For 107 bulk crystals with that warning, the HSE06 gaps were within 0.1 eV of VASP's. Its effect on the slabs is untested.", "warnings": ["Nothing tests whether the two crystals would react, or whether this interface could be grown. Other faces, endings or oxygen contents can give very different values."], "caution": "Some of these results are doubtful; see the notes after them.", "substrate": {"formula": "MgSe", "space_group": "Fm-3m", "lattice_lengths_A": [5.451, 5.451, 5.451], "face": "(100)", "cells_in_the_ending": 1, "outer_planes_before_relaxing": "MgSe, MgSe at 2.7 Å", "hse06_gap_eV": 2.54, "spin_orbit_coupling_included": true, "bare_ionisation_energy_eV": 5.5, "bare_electron_affinity_eV": 2.96}, "film": {"formula": "ZrW2", "space_group": "Fd-3m", "lattice_lengths_A": [7.607, 7.607, 7.607], "face": "(100)", "cells_in_the_ending": 1, "outer_planes_before_relaxing": "W₂, Zr at 1.0 Å, W₂ at 1.9 Å, Zr at 2.9 Å", "bare_work_function_eV": 4.17}, "fit": "1 cell of ZrW₂(100) on 2 of MgSe(100), with [01-1] along [001], in 29.7 Å² and 49 atoms; the film is strained by +1.3% and +1.3% in the plane and −1.1% along its normal", "values": {"electron_barrier_eV": 0.37, "hole_barrier_eV": 2.17, "work_of_separation_J_per_m2": 2.38, "shortest_distance_across_A": 2.69, "interface_dipole_eV": 0.84}, "standard_errors": {}, "definitions": {"electron_barrier_eV": "The substrate's conduction edge less the Fermi level.", "hole_barrier_eV": "The Fermi level less the substrate's valence edge.", "work_of_separation_J_per_m2": "The energy to part the interface into two relaxed slabs, with the film still strained.", "shortest_distance_across_A": "The shortest distance between an atom of the substrate and one of the film.", "interface_dipole_eV": "How far joining raises the film's levels against the substrate's, from where a common vacuum level puts them."}, "search": ["the learned potential PET-MAD, with D3's dispersion, relaxed 32 placings of 2 pairs of endings, and has a work of separation of 2.50 J/m² for this one", "MgSe ends, before relaxing and in one cell of its face, in MgSe, MgSe at 2.7 Å", "ZrW₂ ends, before relaxing and in one cell of its face, in W₂, Zr at 1.0 Å, W₂ at 1.9 Å, Zr at 2.9 Å"], "other_endings": ["in the same DFT with ZrW₂ ending in Zr, W₂ at 1.0 Å, Zr at 1.9 Å, W₂ at 2.9 Å, which ranks 0.74 J/m² behind: electron barrier 0.50 eV, hole barrier 2.04 eV, dipole +0.13 eV and work of separation 1.66 J/m²"], "bonding": "shortest distance across 2.69 Å (W–Se, the film's atom first); contacts within 1.17 times their covalent radii and 0.7 Å of both atoms' shortest: W–Se 13.5 per nm² at 2.69–2.70 Å, W–Mg 26.9 per nm² at 2.84–3.26 Å, Zr–Se 3.4 per nm² at 2.89 Å, Zr–Mg 10.1 per nm² at 3.20–3.48 Å", "structure": {"cell_A": [[3.854, 3.854, 0.0], [-3.854, 3.854, 0.0], [0.0, 0.0, 44.8]], "symbols": "Mg Se Mg Se Mg Se Mg Se Mg Se Mg Se Mg Se Mg Se Mg Se Mg Se Mg Se Mg Se Mg Se Mg Se Zr W W Zr W W Zr W W Zr W W Zr W W Zr W W Zr W W", "substrate_atoms": 28, "positions_from_the_learned_potential_A": [[0.01, 3.85, 7.36], [-1.92, 5.77, 7.15], [1.93, 1.93, 9.89], [-0.0, 3.85, 9.99], [0.0, 3.85, 12.68], [-1.93, 5.78, 12.68], [-1.93, 5.78, 15.41], [0.0, 3.85, 15.41], [0.0, 3.85, 18.13], [-1.93, 5.78, 18.13], [1.88, 1.97, 20.76], [-0.03, 3.89, 20.89], [-3.62, 3.63, 23.49], [1.81, 2.05, 23.53], [-3.85, 3.85, 7.36], [1.93, 5.77, 7.15], [-1.93, 1.93, 9.89], [-0.0, 7.71, 9.99], [0.0, 7.71, 12.68], [1.93, 5.78, 12.68], [1.93, 5.78, 15.41], [0.0, 7.71, 15.41], [0.0, 7.71, 18.13], [1.93, 5.78, 18.13], [-1.9, 1.9, 20.77], [0.02, 7.69, 20.94], [-0.59, 4.45, 25.0], [-1.8, 1.8, 24.01], [1.24, 2.62, 37.65], [-1.66, 3.57, 36.88], [0.29, 5.53, 36.88], [-0.68, 0.69, 36.01], [-1.65, 5.51, 35.08], [0.28, 3.58, 35.08], [-2.61, 2.62, 34.15], [2.21, 3.59, 33.21], [0.27, 1.65, 33.2], [-0.69, 4.55, 32.26], [-1.65, 1.66, 31.32], [-3.58, 3.58, 31.32], [1.24, 2.62, 30.37], [-1.65, 3.58, 29.43], [0.28, 5.51, 29.43], [-0.69, 0.7, 28.49], [-1.63, 5.49, 27.56], [0.3, 3.57, 27.56], [-2.63, 2.64, 26.65], [2.23, 3.57, 25.69], [0.3, 1.64, 25.69]], "relaxed_positions_A": [[0.01, 3.85, 7.36], [-1.92, 5.77, 7.15], [1.93, 1.93, 9.89], [-0.0, 3.85, 9.99], [0.0, 3.85, 12.68], [-1.93, 5.78, 12.68], [-1.93, 5.78, 15.41], [0.0, 3.85, 15.41], [0.0, 3.85, 18.13], [-1.93, 5.78, 18.13], [1.89, 1.97, 20.8], [-0.02, 3.88, 20.84], [-3.63, 3.64, 23.49], [1.83, 2.03, 23.52], [-3.85, 3.85, 7.36], [1.93, 5.77, 7.15], [-1.93, 1.93, 9.89], [-0.0, 7.71, 9.99], [0.0, 7.71, 12.68], [1.93, 5.78, 12.68], [1.93, 5.78, 15.41], [0.0, 7.71, 15.41], [0.0, 7.71, 18.13], [1.93, 5.78, 18.13], [-1.89, 1.9, 20.83], [0.02, 7.69, 20.92], [-0.58, 4.44, 25.0], [-1.83, 1.83, 24.01], [1.25, 2.62, 37.65], [-1.66, 3.56, 36.87], [0.3, 5.52, 36.88], [-0.68, 0.68, 36.01], [-1.64, 5.51, 35.08], [0.29, 3.57, 35.07], [-2.61, 2.61, 34.14], [2.22, 3.58, 33.2], [0.28, 1.64, 33.2], [-0.68, 4.54, 32.26], [-1.64, 1.65, 31.32], [-3.57, 3.58, 31.32], [1.25, 2.62, 30.39], [-1.65, 3.58, 29.43], [0.29, 5.51, 29.43], [-0.69, 0.7, 28.5], [-1.64, 5.5, 27.55], [0.29, 3.57, 27.56], [-2.63, 2.64, 26.67], [2.22, 3.59, 25.69], [0.27, 1.64, 25.69]], "largest_force_eV_per_A": 0.053}, "notes_on_the_results": {"warnings": ["The interface has rearranged, moving an atom of Mg in MgSe by 1.6 Å. The work includes that, and another search could end elsewhere."]}, "run_times": ["structure search with the learned potential PET-MAD and D3 (49 atoms): 119 s on 16 vCPUs (AMD EPYC).", "r²SCAN+rVV10 potentials and edges of a bulk crystal in our DFT code (2 atoms): 5 s on 16 vCPUs (AMD EPYC).", "HSE06 band edges of a bulk crystal in our DFT code (2 atoms): 6 s on 16 vCPUs (AMD EPYC).", "r²SCAN+rVV10 relaxation of a slab in our DFT code, 5 runs (21 to 49 atoms): 40 to 265 s each on 16 vCPUs (AMD EPYC).", "r²SCAN+rVV10 single point of a slab in our DFT code, 5 runs (21 to 49 atoms): 22 to 124 s each on 16 vCPUs (AMD EPYC, Intel Xeon)."]}